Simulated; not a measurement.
{"material": "amorphous Si₆₅Sc₂₇Ta₈ oxide", "family": "silicate, aluminate and oxynitride glasses", "design": {"Al": 0, "Mg": 0, "Sr": 0, "La": 0, "Y": 0, "Sc": 27, "Ta": 8, "Ti": 0, "nitrogen": 0}, "nominal_atomic_percent": {"Si": 22.38, "Sc": 9.29, "Ta": 2.75, "O": 65.58}, "method": "One small cell of this glass, which a learned potential quenched from the melt. r²SCAN in the DFT code relaxed the atoms without spin, in a cell whose volume the potential had set, and HSE06 was run on the result. A gap lies between a cell's highest filled and lowest empty levels at Γ, so tail and defect states count. The formation energy is from the elements' crystals and O₂ and N₂ molecules, with no correction. The quench is many orders of magnitude faster than any real melt's, and the glass has no hydrogen or pores, so a deposited film may be denser or lighter. This composition may crystallise or unmix when it is really melted.", "check_against_measurements": "None of these values has been checked against measurements.", "atoms_in_the_cell": {"O": 53, "Sc": 8, "Si": 18, "Ta": 2}, "shows_crystalline_order": false, "formation_energy_ev_per_atom": -3.095, "r2scan_gap_ev": 3.889, "hse06_gap_ev": 5.255, "relaxation": {"converged": true, "steps": 8, "energy_change_ev": -0.137, "largest_force_left_ev_per_angstrom": 0.03}, "structure_from_the_learned_potential": {"cubic_cell_side_angstrom": 10.521, "positions_angstrom": {"O": [[2.744, 6.194, 0.506], [3.146, 7.199, 3.153], [9.277, 6.188, 10.332], [4.971, 10.509, 0.327], [4.284, 8.85, 4.968], [4.816, 3.465, 7.816], [2.702, 1.83, 7.055], [5.018, 7.083, 1.181], [5.464, 9.403, 2.653], [0.845, 6.775, 8.57], [5.58, 1.99, 1.965], [1.202, 5.714, 2.315], [9.802, 8.144, 6.076], [1.625, 8.334, 1.449], [9.831, 4.761, 8.132], [4.525, 6.12, 7.809], [8.77, 7.286, 8.155], [0.102, 9.331, 9.22], [1.878, 0.096, 2.807], [1.429, 1.863, 4.778], [5.058, 4.864, 10.083], [4.018, 2.465, 10.34], [7.049, 5.542, 1.17], [8.58, 0.351, 10.111], [0.519, 1.327, 9.882], [2.608, 4.235, 9.276], [6.7, 10.155, 4.86], [7.31, 1.773, 6.437], [9.62, 4.232, 2.81], [2.585, 2.712, 2.581], [8.13, 9.799, 7.091], [5.621, 8.416, 9.439], [9.177, 6.731, 2.289], [5.494, 10.516, 7.112], [3.055, 8.305, 8.109], [0.204, 8.759, 3.62], [7.097, 4.697, 6.524], [4.484, 4.591, 2.05], [8.588, 2.616, 0.989], [0.508, 3.704, 0.578], [6.497, 1.965, 10.005], [4.749, 3.531, 5.26], [1.888, 7.695, 5.416], [0.101, 2.443, 6.986], [6.802, 7.691, 6.536], [4.292, 6.242, 5.263], [0.079, 1.932, 2.535], [0.997, 10.407, 6.5], [4.512, 0.936, 4.406], [10.291, 10.043, 1.259], [7.592, 8.148, 0.847], [8.748, 2.695, 8.918], [10.431, 6.22, 4.48]], "Sc": [[2.825, 6.481, 8.966], [1.142, 8.828, 7.679], [2.47, 4.139, 1.006], [4.53, 1.77, 6.44], [8.574, 3.299, 7.046], [5.083, 8.377, 7.571], [4.515, 2.84, 3.322], [0.393, 3.062, 8.982]], "Si": [[5.412, 5.495, 1.049], [5.271, 1.551, 0.468], [9.825, 6.241, 8.789], [1.509, 1.635, 3.203], [6.98, 0.193, 6.386], [10.198, 5.71, 2.972], [5.229, 9.986, 4.141], [3.41, 7.48, 4.713], [0.836, 9.473, 2.291], [4.186, 3.728, 9.284], [9.95, 3.109, 1.668], [8.297, 8.171, 6.91], [2.248, 6.926, 1.856], [1.273, 1.456, 6.36], [0.311, 7.748, 4.876], [10.188, 10.504, 10.203], [8.092, 1.886, 10.131], [8.245, 6.656, 0.965]], "Ta": [[5.286, 4.998, 6.452], [5.785, 8.768, 0.759]]}}, "structure_relaxed_by_dft": {"cubic_cell_side_angstrom": 10.521, "positions_angstrom": {"O": [[2.76, 6.178, 0.523], [3.146, 7.222, 3.151], [9.272, 6.149, 10.305], [5.036, 10.502, 0.288], [4.263, 8.892, 4.951], [4.831, 3.453, 7.836], [2.682, 1.832, 7.05], [5.039, 7.077, 1.199], [5.491, 9.435, 2.646], [0.845, 6.763, 8.566], [5.566, 1.968, 1.978], [1.192, 5.753, 2.312], [9.789, 8.149, 6.046], [1.643, 8.344, 1.401], [9.816, 4.767, 8.079], [4.487, 6.082, 7.844], [8.777, 7.309, 8.148], [0.106, 9.328, 9.235], [1.871, 0.081, 2.791], [1.429, 1.845, 4.77], [5.071, 4.854, 10.11], [4.033, 2.465, 10.349], [7.055, 5.52, 1.18], [8.54, 0.337, 10.116], [0.442, 1.332, 9.872], [2.629, 4.235, 9.309], [6.71, 10.152, 4.872], [7.307, 1.783, 6.44], [9.651, 4.227, 2.807], [2.604, 2.689, 2.573], [8.163, 9.829, 7.095], [5.609, 8.375, 9.455], [9.171, 6.726, 2.268], [5.504, 10.516, 7.119], [3.046, 8.299, 8.099], [0.228, 8.718, 3.585], [7.048, 4.718, 6.553], [4.507, 4.593, 2.085], [8.61, 2.626, 0.982], [0.541, 3.698, 0.592], [6.506, 2.017, 10.024], [4.72, 3.541, 5.292], [1.878, 7.691, 5.415], [0.083, 2.428, 6.973], [6.786, 7.742, 6.556], [4.316, 6.302, 5.28], [0.087, 1.905, 2.526], [1.001, 10.402, 6.534], [4.535, 0.961, 4.432], [10.271, 10.03, 1.258], [7.59, 8.117, 0.812], [8.76, 2.688, 8.911], [10.4, 6.216, 4.48]], "Sc": [[2.815, 6.515, 8.974], [1.128, 8.829, 7.683], [2.476, 4.129, 1.002], [4.514, 1.767, 6.459], [8.537, 3.296, 7.046], [5.08, 8.406, 7.591], [4.53, 2.835, 3.332], [0.376, 3.04, 8.951]], "Si": [[5.42, 5.482, 1.065], [5.285, 1.547, 0.47], [9.818, 6.234, 8.755], [1.52, 1.617, 3.196], [6.989, 0.195, 6.393], [10.2, 5.718, 2.963], [5.249, 10.006, 4.138], [3.414, 7.516, 4.713], [0.838, 9.461, 2.266], [4.203, 3.731, 9.301], [9.973, 3.099, 1.67], [8.292, 8.206, 6.903], [2.25, 6.941, 1.852], [1.259, 1.446, 6.352], [0.302, 7.742, 4.868], [10.148, 10.487, 10.204], [8.101, 1.89, 10.141], [8.248, 6.627, 0.941]], "Ta": [[5.242, 5.0, 6.464], [5.808, 8.754, 0.755]]}}, "run_times": ["a learned potential's quench at 7 K/ps in LAMMPS, 4 melts to a run, 4 runs (398 to 401 atoms): 3,084 to 3,155 s each on 4 vCPUs (AMD EPYC).", "a learned potential's quench of 6 small cells in LAMMPS (81 atoms): 180 s on 4 vCPUs (AMD EPYC).", "r²SCAN relaxation, 6 runs (81 to 82 atoms): 29 to 132 s each on 16 vCPUs (AMD EPYC, Intel Xeon).", "r²SCAN single point, 6 runs (81 to 82 atoms): 6 to 22 s each on 16 vCPUs (AMD EPYC, Intel Xeon).", "HSE06 single point, 6 runs (81 to 82 atoms): 16 to 84 s each on 16 vCPUs (AMD EPYC, Intel Xeon)."]}